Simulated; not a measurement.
{"series": "Diffusion of Ni along interfaces of Ir (fcc)", "what_changes": "the liner or cap", "about": "These values are gathered from the members' own records, and the series may have further members that aren't given here. A pair of members is compared in the methods that have both. The methods disagree on it if two put it in opposite orders, each by more than any stated margin, and it's otherwise too close to tell if one is within that margin. Signs are counted likewise. A percentage is null where the mean size is within the margin. Agreement between methods doesn't show that they're right.", "quantities": [{"quantity": "activation energy in the easiest direction, in eV", "methods_and_checks": ["r²SCAN forms and saddles in the DFT code, from a learned potential's search, with the other methods as single points on those structures, scaled to their own lattices. They're at 0 K, with one defect in a small periodic cell. Each activation energy counts from the lowest state in its own cell, so an interface that binds the mover can have a higher one than the crystal and still carry more. H, B, C, N and O were made to travel only as interstitials. Guests weren't tried inside the liner or cap. This sort missed its lab check, of activation energies along wires' interfaces. Differences between liners or caps were off by 0.39 eV, or 128% of their measured size. Real liners and caps are often amorphous, and ours are crystals."], "members": [{"member": "coincidence interface of Ir(111) with N-terminated TiN(111)", "r²SCAN": 1.57, "PBEsol": 1.79, "RPBE": 1.41}, {"member": "coincidence interface of Ir(111) with O-terminated α-quartz SiO2(0001)", "r²SCAN": 1.59, "PBEsol": 1.53, "RPBE": 1.68}, {"member": "coincidence interface of Ir(111) with Si-terminated 3C-SiC(111)", "note": "For Ni as an interstitial, or on a site beside an interstitial Ir atom, at the interface: it probably lies lower just beyond the searched zone, so it may not stay at the interface.", "r²SCAN": 3.36, "PBEsol": 3.32, "RPBE": 3.14}, {"member": "coincidence interface of Ir(111) with Ta-terminated WC-type TaN(0001)", "r²SCAN": 3.23, "PBEsol": 3.57, "RPBE": 3.0}, {"member": "coincidence interface of Ir(111) with Ti-terminated TiN(111)", "note": "For Ni in place of Ir, with one Ir vacancy, at the interface: the host can rebuild around it into a structure that is 0.95 eV lower in r²SCAN, at the relaxations' settings. That was set aside, so its forms here are only metastable, and a route through rebuilt ones might have a lower top.", "r²SCAN": 3.9, "PBEsol": 4.19, "RPBE": 3.61}, {"member": "coincidence interface of Ir(111) with β-Si3N4(0001)", "r²SCAN": 3.0, "PBEsol": 3.06, "RPBE": 2.86}], "agreement": {"margin": 0.05, "all methods": {"on_each_member's_sign": {"agree": 6, "disagree": 0}, "on_each_pair's_order": {"agree": 13, "disagree": 2}}, "PBEsol against r²SCAN": {"on_each_member's_sign": {"agree": 6, "disagree": 0}, "on_each_pair's_order": {"agree": 13, "disagree": 1, "too_close_to_tell": 1}, "mean_difference": 0.135, "mean_absolute_difference_as_percent_of_the_mean_size": 6.1, "mean_absolute_difference_in_changes_between_members_as_percent_of_their_mean_size": 18.3}, "RPBE against r²SCAN": {"on_each_member's_sign": {"agree": 6, "disagree": 0}, "on_each_pair's_order": {"agree": 14, "disagree": 0, "too_close_to_tell": 1}, "mean_difference": -0.158, "mean_absolute_difference_as_percent_of_the_mean_size": 6.8, "mean_absolute_difference_in_changes_between_members_as_percent_of_their_mean_size": 13.0}}}, {"quantity": "segregation energy of the lowest state, in eV (negative where it's bound)"}, {"quantity": "activation energy in the easiest direction less the perfect crystal's, in eV", "methods_and_checks": ["r²SCAN forms and saddles in the DFT code, from a learned potential's search, with the other methods as single points on those structures, scaled to their own lattices. They're at 0 K, with one defect in a small periodic cell. Each activation energy counts from the lowest state in its own cell, so an interface that binds the mover can have a higher one than the crystal and still carry more. H, B, C, N and O were made to travel only as interstitials. Guests weren't tried inside the liner or cap. This sort missed its lab check, of activation energies along wires' interfaces. Differences between liners or caps were off by 0.39 eV, or 128% of their measured size. Real liners and caps are often amorphous, and ours are crystals."], "members": [{"member": "coincidence interface of Ir(111) with N-terminated TiN(111)", "r²SCAN": -2.41, "PBEsol": -2.53, "RPBE": -2.36}, {"member": "coincidence interface of Ir(111) with O-terminated α-quartz SiO2(0001)", "r²SCAN": -2.39, "PBEsol": -2.79, "RPBE": -2.09}, {"member": "coincidence interface of Ir(111) with Si-terminated 3C-SiC(111)", "note": "For Ni as an interstitial, or on a site beside an interstitial Ir atom, at the interface: it probably lies lower just beyond the searched zone, so it may not stay at the interface.", "r²SCAN": -0.62, "PBEsol": -1.01, "RPBE": -0.63}, {"member": "coincidence interface of Ir(111) with Ta-terminated WC-type TaN(0001)", "r²SCAN": -0.75, "PBEsol": -0.75, "RPBE": -0.77}, {"member": "coincidence interface of Ir(111) with Ti-terminated TiN(111)", "note": "For Ni in place of Ir, with one Ir vacancy, at the interface: the host can rebuild around it into a structure that is 0.95 eV lower in r²SCAN, at the relaxations' settings. That was set aside, so its forms here are only metastable, and a route through rebuilt ones might have a lower top.", "r²SCAN": -0.08, "PBEsol": -0.14, "RPBE": -0.16}, {"member": "coincidence interface of Ir(111) with β-Si3N4(0001)", "r²SCAN": -0.98, "PBEsol": -1.26, "RPBE": -0.91}], "agreement": {"margin": 0.05, "all methods": {"on_each_member's_sign": {"agree": 6, "disagree": 0}, "on_each_pair's_order": {"agree": 13, "disagree": 2}}, "PBEsol against r²SCAN": {"on_each_member's_sign": {"agree": 6, "disagree": 0}, "on_each_pair's_order": {"agree": 13, "disagree": 1, "too_close_to_tell": 1}, "mean_difference": -0.208, "mean_absolute_difference_as_percent_of_the_mean_size": 17.3, "mean_absolute_difference_in_changes_between_members_as_percent_of_their_mean_size": 18.3}, "RPBE against r²SCAN": {"on_each_member's_sign": {"agree": 6, "disagree": 0}, "on_each_pair's_order": {"agree": 14, "disagree": 0, "too_close_to_tell": 1}, "mean_difference": 0.0517, "mean_absolute_difference_as_percent_of_the_mean_size": 7.3, "mean_absolute_difference_in_changes_between_members_as_percent_of_their_mean_size": 13.0}}}, {"quantity": "activation energy of that mover's dilute flux in the easiest direction less the perfect crystal's, in eV (with the segregation energy counted)", "methods_and_checks": ["r²SCAN forms and saddles in the DFT code, from a learned potential's search, with the other methods as single points on those structures, scaled to their own lattices. They're at 0 K, with one defect in a small periodic cell. Each activation energy counts from the lowest state in its own cell, so an interface that binds the mover can have a higher one than the crystal and still carry more. H, B, C, N and O were made to travel only as interstitials. Guests weren't tried inside the liner or cap. This sort missed its lab check, of activation energies along wires' interfaces. Differences between liners or caps were off by 0.39 eV, or 128% of their measured size. Real liners and caps are often amorphous, and ours are crystals."], "members": [{"member": "coincidence interface of Ir(111) with N-terminated TiN(111)", "r²SCAN": -3.17, "PBEsol": -3.55, "RPBE": -2.96}, {"member": "coincidence interface of Ir(111) with O-terminated α-quartz SiO2(0001)", "r²SCAN": -3.69, "PBEsol": -3.67, "RPBE": -2.88}, {"member": "coincidence interface of Ir(111) with Si-terminated 3C-SiC(111)", "note": "For Ni as an interstitial, or on a site beside an interstitial Ir atom, at the interface: it probably lies lower just beyond the searched zone, so it may not stay at the interface.", "r²SCAN": -0.93, "PBEsol": -1.29, "RPBE": -0.92}, {"member": "coincidence interface of Ir(111) with Ta-terminated WC-type TaN(0001)", "r²SCAN": -1.06, "PBEsol": -1.13, "RPBE": -1.05}, {"member": "coincidence interface of Ir(111) with Ti-terminated TiN(111)", "note": "For Ni in place of Ir, with one Ir vacancy, at the interface: the host can rebuild around it into a structure that is 0.95 eV lower in r²SCAN, at the relaxations' settings. That was set aside, so its forms here are only metastable, and a route through rebuilt ones might have a lower top.", "r²SCAN": -0.33, "PBEsol": -0.37, "RPBE": -0.39}, {"member": "coincidence interface of Ir(111) with β-Si3N4(0001)", "r²SCAN": -1.86, "PBEsol": -2.11, "RPBE": -1.71}], "agreement": {"margin": 0.05, "all methods": {"on_each_member's_sign": {"agree": 6, "disagree": 0}, "on_each_pair's_order": {"agree": 13, "disagree": 2}}, "PBEsol against r²SCAN": {"on_each_member's_sign": {"agree": 6, "disagree": 0}, "on_each_pair's_order": {"agree": 14, "disagree": 1}, "mean_difference": -0.18, "mean_absolute_difference_as_percent_of_the_mean_size": 10.1, "mean_absolute_difference_in_changes_between_members_as_percent_of_their_mean_size": 12.9}, "RPBE against r²SCAN": {"on_each_member's_sign": {"agree": 6, "disagree": 0}, "on_each_pair's_order": {"agree": 14, "disagree": 1}, "mean_difference": 0.188, "mean_absolute_difference_as_percent_of_the_mean_size": 11.3, "mean_absolute_difference_in_changes_between_members_as_percent_of_their_mean_size": 20.9}}}]}